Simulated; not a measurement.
{"material": "R3m BaTiO₃(11-20) on I4₁/a BaMoO₄(001)", "family": "junctions of semiconductors and insulators", "design": {"substrate": "BaMoO4", "film": "BaTiO3 R3m", "fit": 1}, "method": "One abrupt interface between two stoichiometric slabs in vacuum, at 0 K, with the film strained to the substrate. Indices are on the axes of each space group's standard setting. Each crystal was relaxed beforehand in r²SCAN+rVV10 in VASP. The learned potential PET-MAD ranked its faces and endings, and with D3 chose the arrangement, and but for magnetic metals and some other magnets set the film's thinning and inner displacements and each slab's far face, which DFT holds as they are. r²SCAN+rVV10 in our DFT code (PAW, 480 eV, dipole correction) relaxed up to 6 Å on each side of the interface, and the same atoms of each slab alone, for up to three pairs of endings. The values are those of the pair with the highest work of separation less the cost of its two cuts, which is the potential's less what the bare slabs gain in DFT. Band edges are those of the unstrained bulk crystals in HSE06, plus any spin–orbit shift from r²SCAN in VASP, lined up by the atoms' potentials in each slab's middle, and followed to the interface along any field there.", "check_against_measurements": {"summary": "The valence offsets were compared with published measurements on 103 pairs, whatever face was measured, and the conduction offsets on 40, many of them derived from measured gaps. They were 0.91 and 0.93 eV off (root mean square). Half of the valence offsets were within 0.38 eV, but 19 missed by over 1 eV, and the worst by 3.9 eV. Sorted afterwards, those with a face that is said to be made neutral by a partly filled plane, or with a warning of a field, did no better than predicting no change, and those with a gap of over 6 eV were about 1.2 eV off. The work and the dipole are unchecked. About a fifth of the library was added after this comparison: most of its magnets, ordered alloys and semimetals, every crystal of over 24 atoms, and those with Pr, Nd or a noble gas.", "properties": {"valence offset": {"bar": "missed, with a mean error in a change of 0.92 eV, against a bar of 0.35 and 1.76 for predicting no change", "least_change_taken_as_resolved": "0.95 eV"}, "conduction offset": {"bar": "missed, with a mean error in a change of 0.70 eV, against a bar of 0.35 and 1.42 for predicting no change", "least_change_taken_as_resolved": "0.95 eV"}}}, "known_limit": "Our DFT code often warns that a k-mesh, which is shifted off Γ, lacks the crystal's symmetry. For 107 bulk crystals with that warning, the HSE06 gaps were within 0.1 eV of VASP's. Its effect on the slabs is untested.", "warnings": ["Nothing tests how far the two crystals would react in time, or whether this interface could be grown. Other faces, endings or oxygen contents can give very different values."], "caution": "Some of these results are doubtful; see the notes after them.", "substrate": {"formula": "BaMoO4", "space_group": "I4_1/a", "lattice_lengths_A": [5.588, 5.588, 12.626], "face": "(001)", "cells_in_the_ending": 1, "outer_planes_before_relaxing": "O₂, BaMo at 1.0 Å, O₂ at 2.0 Å", "on_the_relaxed_bare_face": "each element's outermost atom lies at a depth of 0.0 Å for O, 0.9 Å for Ba and 1.0 Å for Mo", "hse06_gap_eV": 5.52, "r2scan_rvv10_gap_without_spin_orbit_coupling_eV": 4.45, "spin_orbit_coupling_included": true, "bare_ionisation_energy_eV": 7.99, "bare_electron_affinity_eV": 2.47}, "film": {"formula": "BaTiO3", "space_group": "R3m", "lattice_lengths_A": [5.654, 5.654, 6.944], "face": "(11-20)", "cells_in_the_ending": 1, "outer_planes_before_relaxing": "O, BaTiO at 1.4 Å, O₂ at 2.8 Å (the cut goes through a plane of O₂, and leaves it partly filled, with O)", "on_the_relaxed_bare_face": "each element's outermost atom lies at a depth of 0.0 Å for O, 1.1 Å for Ba and 1.2 Å for Ti", "note": "The lattice lengths are the unstrained crystal's, and the bare levels the strained film's.", "hse06_gap_eV": 3.67, "r2scan_rvv10_gap_without_spin_orbit_coupling_eV": 2.6, "spin_orbit_coupling_included": true, "bare_ionisation_energy_eV": 6.94, "bare_electron_affinity_eV": 3.27}, "fit": "4 cells of BaTiO₃(11-20) on 3 of BaMoO₄(001), with [1-10-1] along [110], in 93.7 Å² and 248 atoms; the film is strained by +4.6% and −1.2% in the plane and +0.6% along its normal", "values": {"valence_offset_eV": 1.01, "conduction_offset_eV": -0.84, "work_of_separation_J_per_m2": 0.86, "shortest_distance_across_A": 2.09, "interface_dipole_eV": -0.04, "alignment": "straddling (type I), with the lower conduction edge in BaTiO₃ and the higher valence edge in BaTiO₃"}, "standard_errors": {}, "definitions": {"valence_offset_eV": "The film's valence edge less the substrate's.", "conduction_offset_eV": "The film's conduction edge less the substrate's.", "work_of_separation_J_per_m2": "The energy to part the interface into two relaxed slabs, with the film still strained.", "shortest_distance_across_A": "The shortest distance between an atom of the substrate and one of the film.", "interface_dipole_eV": "How far joining raises the film's levels against the substrate's, from where a common vacuum level puts them."}, "search": ["the learned potential PET-MAD, with D3's dispersion, relaxed 32 placings, and has a work of separation of 0.91 J/m² for this one", "BaMoO₄ ends, before relaxing and in one cell of its face, in O₂, BaMo at 1.0 Å, O₂ at 2.0 Å", "BaTiO₃ ends, before relaxing and in one cell of its face, in O, BaTiO at 1.4 Å, O₂ at 2.8 Å (the cut goes through a plane of O₂, and leaves it partly filled, with O)"], "other_endings": [], "bonding": "shortest distance across 2.09 Å (Ti–O, the film's atom first); contacts within 1.17 times their covalent radii and 0.7 Å of both atoms' shortest: Ti–O 1.1 per nm² at 2.09 Å, O–Mo 1.1 per nm² at 2.24 Å, O–Ba 3.2 per nm² at 2.58–2.61 Å, Ba–O 4.3 per nm² at 2.71–2.92 Å", "structure": {"cell_A": [[5.588, 5.588, 0.0], [-11.176, 5.588, 0.0], [0.0, 0.0, 51.84]], "symbols": "O O Ba Mo O O O O Ba Mo O O O O Ba Mo O O O O Ba Mo O O O O Ba Mo O O O O Ba Mo O O O O Ba Mo O O O O Ba Mo O O O O Ba Mo O O O O Ba Mo O O O O Ba Mo O O O O Ba Mo O O O O Ba Mo O O O O Ba Mo O O O O Ba Mo O O O O Ba Mo O O O O Ba Mo O O O O Ba Mo O O O Ba Ti O O O Ba Ti O O O Ba Ti O O O Ba Ti O O O Ba Ti O O O Ba Ti O O O Ba Ti O O O Ba Ti O O O Ba Ti O O O Ba Ti O O O Ba Ti O O O Ba Ti O O O Ba Ti O O O Ba Ti O O O Ba Ti O O O Ba Ti O O O Ba Ti O O O Ba Ti O O O Ba Ti O O O Ba Ti O O O Ba Ti O O O Ba Ti O O O Ba Ti O O O Ba Ti O O O Ba Ti O O O Ba Ti O O O Ba Ti O O O Ba Ti O O", "substrate_atoms": 108, "positions_from_the_learned_potential_A": [[-4.37, 9.15, 6.66], [-1.23, 7.62, 6.66], [-2.8, 5.59, 7.6], [-5.59, 8.38, 7.65], [-6.37, 4.1, 8.6], [-4.81, 7.07, 8.59], [-2.09, 7.08, 9.76], [-3.5, 9.68, 9.76], [-5.59, 5.59, 10.74], [-2.79, 8.38, 10.74], [-4.09, 7.69, 11.73], [-1.5, 9.07, 11.73], [-1.5, 6.28, 12.91], [-9.68, 4.9, 12.91], [-5.59, 8.38, 13.9], [-2.79, 5.59, 13.9], [-3.49, 6.89, 14.89], [-7.69, 4.29, 14.89], [-4.9, 9.88, 16.06], [-0.69, 6.89, 16.06], [-2.79, 8.38, 17.05], [-5.59, 5.59, 17.05], [-6.89, 4.9, 18.05], [-4.29, 6.28, 18.05], [-4.29, 9.07, 19.22], [-1.3, 7.69, 19.22], [-2.77, 5.64, 20.21], [-5.58, 8.36, 20.21], [-6.35, 4.09, 21.11], [-4.89, 7.03, 21.13], [-2.13, 7.09, 22.62], [-8.23, 4.13, 23.38], [-5.75, 5.39, 23.3], [-2.82, 8.05, 23.95], [-4.5, 7.59, 23.95], [-1.73, 7.25, 25.3], [1.22, 3.56, 6.66], [-6.82, 7.62, 6.66], [-8.38, 5.59, 7.6], [-0.0, 2.79, 7.65], [-6.37, 9.69, 8.6], [0.78, 1.48, 8.59], [-7.68, 7.08, 9.76], [2.09, 4.09, 9.76], [-0.0, 0.0, 10.74], [-8.38, 8.38, 10.74], [1.5, 2.1, 11.73], [-7.08, 9.07, 11.73], [-7.08, 6.28, 12.91], [1.5, 4.9, 12.91], [0.0, 2.79, 13.9], [-8.38, 5.59, 13.9], [-9.07, 6.89, 14.89], [3.49, 4.29, 14.89], [0.69, 4.29, 16.06], [-6.28, 6.89, 16.06], [2.79, 2.79, 17.05], [0.0, 0.0, 17.05], [4.29, 4.9, 18.05], [-9.88, 6.28, 18.05], [1.3, 3.49, 19.22], [-6.89, 7.69, 19.22], [-8.39, 5.59, 20.18], [-0.0, 2.79, 20.21], [-6.17, 9.68, 21.26], [0.68, 1.49, 21.21], [-7.56, 7.16, 22.27], [2.06, 4.04, 22.49], [-0.04, 0.14, 23.44], [-8.25, 8.36, 23.37], [-9.3, 7.45, 24.48], [-6.99, 9.13, 24.34], [-4.37, 3.56, 6.66], [-1.23, 2.03, 6.66], [2.79, 5.59, 7.6], [-0.0, 8.38, 7.65], [-0.78, 4.1, 8.6], [0.78, 7.07, 8.59], [-2.09, 1.49, 9.76], [-3.5, 4.09, 9.76], [-0.0, 5.59, 10.74], [-2.79, 2.79, 10.74], [-4.09, 2.1, 11.73], [-1.5, 3.49, 11.73], [4.09, 6.28, 12.91], [-4.09, 4.9, 12.91], [-5.59, 2.79, 13.9], [2.79, 5.59, 13.9], [2.1, 6.89, 14.89], [-2.1, 4.29, 14.89], [-4.9, 4.29, 16.06], [-0.69, 1.3, 16.06], [-2.79, 2.79, 17.05], [0.0, 5.59, 17.05], [-1.3, 4.9, 18.05], [1.3, 6.28, 18.05], [-4.29, 3.49, 19.22], [-1.3, 2.1, 19.22], [2.8, 5.58, 20.23], [0.0, 8.38, 20.19], [-0.69, 4.08, 21.21], [0.68, 7.07, 21.19], [-2.16, 1.51, 22.49], [-3.62, 4.03, 22.17], [0.03, 5.65, 23.39], [-2.9, 2.9, 23.31], [-4.26, 2.44, 24.36], [-1.78, 3.88, 24.26], [-6.36, 6.29, 45.18], [-8.78, 5.91, 44.09], [-5.47, 5.39, 44.01], [-6.52, 3.66, 44.08], [-6.22, 6.14, 42.55], [-4.06, 3.99, 42.64], [-6.65, 3.76, 41.18], [-3.26, 3.13, 41.22], [-8.65, 5.81, 41.22], [-4.09, 4.03, 39.82], [-6.18, 6.12, 39.74], [-8.76, 5.85, 38.35], [-5.37, 5.2, 38.35], [-6.52, 3.7, 38.35], [-6.18, 6.12, 36.98], [-4.09, 4.03, 36.89], [-6.67, 3.76, 35.51], [-3.28, 3.1, 35.51], [-8.62, 5.8, 35.51], [-4.09, 4.03, 34.13], [-6.18, 6.12, 34.05], [-8.76, 5.85, 32.67], [-5.37, 5.2, 32.67], [-6.52, 3.7, 32.67], [-6.19, 6.11, 31.32], [-4.1, 4.03, 31.17], [-6.68, 3.77, 29.88], [-3.28, 3.15, 29.77], [-8.67, 5.8, 29.81], [-4.1, 4.02, 28.36], [-6.26, 6.18, 28.5], [-8.72, 5.94, 26.86], [-5.38, 5.33, 27.17], [-6.52, 3.64, 27.15], [-6.25, 6.0, 25.79], [0.62, 4.89, 45.18], [-1.79, 4.51, 44.09], [1.52, 3.99, 44.01], [0.46, 2.26, 44.08], [0.77, 4.75, 42.55], [-8.25, 8.18, 42.64], [0.34, 2.36, 41.18], [-7.45, 7.32, 41.22], [-1.66, 4.41, 41.22], [-8.28, 8.22, 39.82], [0.8, 4.73, 39.74], [-1.78, 4.46, 38.35], [1.61, 3.8, 38.35], [0.46, 2.31, 38.35], [0.8, 4.73, 36.98], [-8.28, 8.22, 36.89], [0.32, 2.36, 35.51], [-7.47, 7.29, 35.51], [-1.63, 4.4, 35.51], [-8.28, 8.22, 34.13], [0.8, 4.73, 34.05], [-1.78, 4.46, 32.67], [1.61, 3.8, 32.67], [0.46, 2.31, 32.67], [0.79, 4.72, 31.31], [-8.3, 8.24, 31.19], [0.32, 2.37, 29.86], [-7.47, 7.33, 29.79], [-1.68, 4.39, 29.82], [-8.25, 8.17, 28.4], [0.73, 4.78, 28.5], [-1.76, 4.51, 26.87], [1.55, 3.94, 27.1], [0.5, 2.31, 27.16], [0.75, 4.84, 25.8], [-3.57, 9.08, 45.18], [-5.98, 8.7, 44.09], [-2.68, 8.18, 44.01], [-3.73, 6.45, 44.08], [-3.42, 8.94, 42.55], [-1.27, 6.78, 42.64], [-3.86, 6.56, 41.18], [-0.46, 5.93, 41.22], [-5.86, 8.6, 41.22], [-1.29, 6.82, 39.82], [-3.39, 8.92, 39.74], [-5.97, 8.65, 38.35], [-2.58, 7.99, 38.35], [-3.73, 6.5, 38.35], [-3.39, 8.92, 36.98], [-1.29, 6.82, 36.89], [-3.87, 6.55, 35.51], [-0.48, 5.9, 35.51], [-5.82, 8.59, 35.51], [-1.29, 6.82, 34.13], [-3.39, 8.92, 34.05], [-5.97, 8.65, 32.67], [-2.58, 7.99, 32.67], [-3.73, 6.5, 32.67], [-3.4, 8.91, 31.32], [-1.31, 6.82, 31.18], [-3.86, 6.59, 29.85], [-0.47, 5.91, 29.79], [-5.85, 8.61, 29.82], [-1.29, 6.76, 28.38], [-3.4, 8.91, 28.48], [-5.91, 8.57, 26.78], [-2.5, 8.13, 27.02], [-3.82, 6.44, 27.08], [-3.47, 9.1, 25.85], [-2.17, 2.1, 45.18], [1.0, 7.3, 44.09], [-1.28, 1.2, 44.01], [3.26, 5.05, 44.08], [-2.03, 1.95, 42.55], [-5.46, 10.97, 42.64], [3.13, 5.16, 41.18], [-4.66, 10.12, 41.22], [1.13, 7.21, 41.22], [-5.48, 11.01, 39.82], [-1.99, 1.93, 39.74], [1.02, 7.25, 38.35], [-1.18, 1.01, 38.35], [3.26, 5.1, 38.35], [-1.99, 1.93, 36.98], [-5.48, 11.01, 36.89], [3.11, 5.16, 35.51], [-4.67, 10.09, 35.51], [1.16, 7.2, 35.51], [-5.48, 11.01, 34.13], [-1.99, 1.93, 34.05], [1.02, 7.25, 32.67], [-1.18, 1.01, 32.67], [3.26, 5.1, 32.67], [-1.99, 1.91, 31.29], [-5.5, 11.01, 31.13], [3.11, 5.15, 29.86], [-4.64, 10.08, 29.74], [1.12, 7.22, 29.81], [-5.45, 10.95, 28.26], [-2.13, 2.02, 28.24], [0.99, 7.26, 26.92], [-1.11, 0.96, 27.12], [3.22, 4.96, 27.16], [-1.36, 1.22, 25.44]], "relaxed_positions_A": [[-4.37, 9.15, 6.66], [-1.23, 7.62, 6.66], [-2.8, 5.59, 7.6], [-5.59, 8.38, 7.65], [-6.37, 4.1, 8.6], [-4.81, 7.07, 8.59], [-2.09, 7.08, 9.76], [-3.5, 9.68, 9.76], [-5.59, 5.59, 10.74], [-2.79, 8.38, 10.74], [-4.09, 7.69, 11.73], [-1.5, 9.07, 11.73], [-1.5, 6.28, 12.91], [-9.68, 4.9, 12.91], [-5.59, 8.38, 13.9], [-2.79, 5.59, 13.9], [-3.49, 6.89, 14.89], [-7.69, 4.29, 14.89], [-4.9, 9.88, 16.06], [-0.69, 6.89, 16.06], [-2.79, 8.38, 17.05], [-5.59, 5.59, 17.05], [-6.89, 4.9, 18.05], [-4.29, 6.28, 18.05], [-4.29, 9.07, 19.22], [-1.3, 7.69, 19.22], [-2.76, 5.65, 20.24], [-5.58, 8.36, 20.21], [-6.34, 4.1, 21.11], [-4.88, 7.03, 21.12], [-2.12, 7.09, 22.6], [-8.24, 4.15, 23.34], [-5.77, 5.4, 23.32], [-2.83, 8.06, 23.93], [-4.5, 7.59, 23.92], [-1.73, 7.25, 25.27], [1.22, 3.56, 6.66], [-6.82, 7.62, 6.66], [-8.38, 5.59, 7.6], [-0.0, 2.79, 7.65], [-6.37, 9.69, 8.6], [0.78, 1.48, 8.59], [-7.68, 7.08, 9.76], [2.09, 4.09, 9.76], [-0.0, 0.0, 10.74], [-8.38, 8.38, 10.74], [1.5, 2.1, 11.73], [-7.08, 9.07, 11.73], [-7.08, 6.28, 12.91], [1.5, 4.9, 12.91], [0.0, 2.79, 13.9], [-8.38, 5.59, 13.9], [-9.07, 6.89, 14.89], [3.49, 4.29, 14.89], [0.69, 4.29, 16.06], [-6.28, 6.89, 16.06], [2.79, 2.79, 17.05], [0.0, 0.0, 17.05], [4.29, 4.9, 18.05], [-9.88, 6.28, 18.05], [1.3, 3.49, 19.22], [-6.89, 7.69, 19.22], [-8.39, 5.58, 20.21], [-0.0, 2.79, 20.21], [-6.17, 9.68, 21.26], [0.68, 1.49, 21.21], [-7.54, 7.17, 22.25], [2.05, 4.04, 22.47], [-0.03, 0.13, 23.46], [-8.25, 8.37, 23.36], [-9.29, 7.45, 24.46], [-6.99, 9.13, 24.34], [-4.37, 3.56, 6.66], [-1.23, 2.03, 6.66], [2.79, 5.59, 7.6], [-0.0, 8.38, 7.65], [-0.78, 4.1, 8.6], [0.78, 7.07, 8.59], [-2.09, 1.49, 9.76], [-3.5, 4.09, 9.76], [-0.0, 5.59, 10.74], [-2.79, 2.79, 10.74], [-4.09, 2.1, 11.73], [-1.5, 3.49, 11.73], [4.09, 6.28, 12.91], [-4.09, 4.9, 12.91], [-5.59, 2.79, 13.9], [2.79, 5.59, 13.9], [2.1, 6.89, 14.89], [-2.1, 4.29, 14.89], [-4.9, 4.29, 16.06], [-0.69, 1.3, 16.06], [-2.79, 2.79, 17.05], [0.0, 5.59, 17.05], [-1.3, 4.9, 18.05], [1.3, 6.28, 18.05], [-4.29, 3.49, 19.22], [-1.3, 2.1, 19.22], [2.8, 5.58, 20.25], [0.0, 8.38, 20.19], [-0.69, 4.07, 21.22], [0.67, 7.07, 21.2], [-2.14, 1.52, 22.47], [-3.64, 4.02, 22.15], [0.02, 5.66, 23.42], [-2.9, 2.9, 23.3], [-4.25, 2.42, 24.35], [-1.8, 3.89, 24.25], [-6.38, 6.31, 45.17], [-8.8, 5.93, 44.08], [-5.49, 5.41, 44.0], [-6.54, 3.68, 44.07], [-6.24, 6.16, 42.54], [-4.08, 4.01, 42.63], [-6.67, 3.78, 41.16], [-3.28, 3.15, 41.21], [-8.67, 5.83, 41.2], [-4.11, 4.05, 39.81], [-6.2, 6.14, 39.72], [-8.78, 5.87, 38.34], [-5.39, 5.22, 38.34], [-6.54, 3.72, 38.34], [-6.2, 6.14, 36.97], [-4.1, 4.05, 36.88], [-6.69, 3.78, 35.5], [-3.3, 3.12, 35.5], [-8.64, 5.82, 35.5], [-4.11, 4.05, 34.12], [-6.2, 6.14, 34.04], [-8.78, 5.87, 32.65], [-5.39, 5.22, 32.66], [-6.54, 3.72, 32.65], [-6.21, 6.13, 31.3], [-4.11, 4.04, 31.15], [-6.69, 3.77, 29.87], [-3.28, 3.15, 29.77], [-8.67, 5.81, 29.79], [-4.11, 4.03, 28.35], [-6.26, 6.18, 28.48], [-8.71, 5.93, 26.88], [-5.38, 5.33, 27.16], [-6.52, 3.64, 27.14], [-6.26, 6.01, 25.78], [0.6, 4.91, 45.17], [-1.81, 4.53, 44.08], [1.5, 4.01, 44.0], [0.45, 2.28, 44.07], [0.75, 4.77, 42.54], [-8.27, 8.2, 42.63], [0.32, 2.38, 41.16], [-7.47, 7.34, 41.21], [-1.68, 4.43, 41.2], [-8.3, 8.24, 39.81], [0.78, 4.75, 39.72], [-1.8, 4.48, 38.34], [1.59, 3.82, 38.34], [0.45, 2.33, 38.34], [0.78, 4.75, 36.97], [-8.3, 8.24, 36.88], [0.3, 2.38, 35.5], [-7.49, 7.31, 35.5], [-1.65, 4.42, 35.5], [-8.3, 8.24, 34.12], [0.78, 4.75, 34.04], [-1.8, 4.48, 32.65], [1.59, 3.82, 32.66], [0.45, 2.33, 32.65], [0.77, 4.74, 31.29], [-8.32, 8.25, 31.17], [0.31, 2.38, 29.85], [-7.47, 7.33, 29.78], [-1.69, 4.4, 29.8], [-8.24, 8.18, 28.38], [0.73, 4.78, 28.48], [-1.76, 4.5, 26.89], [1.55, 3.93, 27.09], [0.5, 2.32, 27.16], [0.74, 4.84, 25.8], [-3.59, 9.1, 45.17], [-6.0, 8.72, 44.08], [-2.69, 8.2, 44.0], [-3.74, 6.47, 44.07], [-3.44, 8.96, 42.54], [-1.28, 6.8, 42.63], [-3.87, 6.57, 41.16], [-0.48, 5.94, 41.21], [-5.87, 8.62, 41.2], [-1.31, 6.84, 39.81], [-3.41, 8.94, 39.72], [-5.99, 8.67, 38.34], [-2.6, 8.01, 38.34], [-3.75, 6.52, 38.34], [-3.41, 8.94, 36.97], [-1.31, 6.84, 36.88], [-3.89, 6.57, 35.5], [-0.5, 5.92, 35.5], [-5.84, 8.61, 35.5], [-1.31, 6.84, 34.12], [-3.41, 8.94, 34.04], [-5.99, 8.67, 32.65], [-2.6, 8.01, 32.66], [-3.75, 6.52, 32.65], [-3.42, 8.93, 31.29], [-1.33, 6.84, 31.17], [-3.86, 6.59, 29.84], [-0.47, 5.92, 29.79], [-5.86, 8.62, 29.8], [-1.29, 6.76, 28.36], [-3.41, 8.92, 28.45], [-5.91, 8.57, 26.8], [-2.5, 8.13, 27.0], [-3.82, 6.44, 27.06], [-3.46, 9.1, 25.81], [-2.19, 2.12, 45.17], [0.98, 7.32, 44.08], [-1.3, 1.22, 44.0], [3.24, 5.07, 44.07], [-2.04, 1.97, 42.54], [-5.48, 10.99, 42.63], [3.11, 5.18, 41.16], [-4.67, 10.14, 41.21], [1.11, 7.22, 41.2], [-5.5, 11.03, 39.81], [-2.01, 1.95, 39.72], [1.0, 7.27, 38.34], [-1.2, 1.03, 38.34], [3.24, 5.12, 38.34], [-2.01, 1.95, 36.97], [-5.5, 11.03, 36.88], [3.09, 5.18, 35.5], [-4.69, 10.11, 35.5], [1.14, 7.21, 35.5], [-5.5, 11.03, 34.12], [-2.01, 1.95, 34.04], [1.0, 7.27, 32.65], [-1.2, 1.03, 32.66], [3.24, 5.12, 32.65], [-2.01, 1.93, 31.26], [-5.5, 11.02, 31.11], [3.11, 5.16, 29.85], [-4.64, 10.09, 29.75], [1.11, 7.22, 29.8], [-5.45, 10.96, 28.25], [-2.13, 2.03, 28.22], [0.99, 7.26, 26.94], [-1.11, 0.95, 27.12], [3.22, 4.97, 27.16], [-1.33, 1.19, 25.42]], "largest_force_eV_per_A": 0.077}, "notes_on_the_results": {"warnings": ["In the slab of BaTiO₃, the elements' potentials have shifted from the bulk's by amounts that differ by 0.50 eV, and their mean places its edges.", "BaTiO₃'s bare levels, and so the dipole, are those of its partly filled plane, and may be far from a real surface's. So may the line-up, where the crystals hardly bond.", "The joined cell has rearranged, moving an atom of O in BaMoO₄ by 2.0 Å, and another search could end elsewhere."]}, "run_times": ["structure search with the learned potential PET-MAD and D3 (248 atoms): 666 s on 16 vCPUs (AMD EPYC).", "r²SCAN+rVV10 potentials and edges of a bulk crystal in our DFT code, 2 runs (5 to 12 atoms): 6 to 8 s each on 16 vCPUs (AMD EPYC, Intel Xeon).", "HSE06 band edges of a bulk crystal in our DFT code, 2 runs (5 to 12 atoms): 6 to 9 s each on 16 vCPUs (AMD EPYC).", "r²SCAN+rVV10 relaxation of a slab in our DFT code, 3 runs (108 to 248 atoms): 32 to 506 s each on 16 vCPUs (AMD EPYC).", "r²SCAN+rVV10 single point of a slab in our DFT code, 3 runs (108 to 248 atoms): 62 to 471 s each on 16 vCPUs (AMD EPYC, Intel Xeon)."]}